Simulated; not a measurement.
{"series": "Adsorption of oxidants on amorphous Al₂O₃ with 7.2 F per nm²", "what_changes": "the oxidant", "about": "These values are gathered from the members' own records, and the series may have further members that aren't given here. A pair of members is compared in the methods that have both. The methods disagree on it if two put it in opposite orders, each by more than any stated margin, and it's otherwise too close to tell if one is within that margin. Signs are counted likewise. A percentage is null where the mean size is within the margin. Agreement between methods doesn't show that they're right.", "quantities": [{"quantity": "adsorption energy, in eV", "methods_and_checks": ["Plane-wave PAW DFT, with one adsorbate in a periodic slab's cell. A learned potential proposed the poses, r²SCAN+rVV10 relaxed the best, and the other functionals took its lowest structure, which they relaxed again on metals and left as it was elsewhere, so another form may be lower in them. Each value is for the lowest structure found in which the adsorbate stays whole, counted from the clean slab and the free adsorbate, and is negative for binding. A member that reacted in every start, or in effect in its lowest structure, is missing. Reactions weren't searched for and no barrier was calculated, so a member with no remark on a lower product may be only metastable too. Members can also differ in their cell, as each one's coverage shows, and unlike surfaces in their slab's thickness and in how fully they're ended."], "members": [{"member": "H2O", "note": "0.9 per nm²; O bonded to the surface's Al at 1.95 Å, hydrogen-bonded, with 1 Al–F bond of the slab opened; counted from a metastable form of the clean slab; its class is unchecked against measurements", "r²SCAN+rVV10": -1.39, "rev-vdW-DF2": -1.27, "RPBE-D3": -1.21, "HSE06-D3": -1.32, "ωB97M-V": -1.35}, {"member": "H2O2", "note": "0.9 per nm²; O bonded to the surface's Al at 1.96 Å, hydrogen-bonded, with 1 Al–F bond of the slab opened; counted from a metastable form of the clean slab; its class is unchecked against measurements", "r²SCAN+rVV10": -1.35, "rev-vdW-DF2": -1.21, "RPBE-D3": -1.1, "HSE06-D3": -1.27, "ωB97M-V": -1.31}, {"member": "O2", "note": "0.9 per nm²; O partly bonded to the surface's Al at 2.35 Å; counted from a metastable form of the clean slab; its class is unchecked against measurements", "r²SCAN+rVV10": -0.28, "rev-vdW-DF2": -0.19, "RPBE-D3": -0.14, "HSE06-D3": -0.19, "ωB97M-V": -0.25}, {"member": "O3", "note": "0.9 per nm²; O bonded to the surface's Al at 2.06 Å; counted from a metastable form of the clean slab; its class is unchecked against measurements; its own record has a doubt", "r²SCAN+rVV10": -0.79, "rev-vdW-DF2": -0.65, "RPBE-D3": -0.51, "HSE06-D3": -0.54}, {"member": "N2O", "note": "0.9 per nm²; O bonded to the surface's Al at 2.11 Å; counted from a metastable form of the clean slab; its class is unchecked against measurements", "r²SCAN+rVV10": -0.6, "rev-vdW-DF2": -0.48, "RPBE-D3": -0.38, "HSE06-D3": -0.56, "ωB97M-V": -0.68}, {"member": "CO2", "note": "0.9 per nm²; O bonded to the surface's Al at 2.10 Å; counted from a metastable form of the clean slab; its class is unchecked against measurements", "r²SCAN+rVV10": -0.58, "rev-vdW-DF2": -0.47, "RPBE-D3": -0.37, "HSE06-D3": -0.52, "ωB97M-V": -0.58}], "agreement": {"margin": 0.05, "all methods": {"on_each_member's_sign": {"agree": 6, "disagree": 0}, "on_each_pair's_order": {"agree": 11, "disagree": 0, "too_close_to_tell": 4}}, "rev-vdW-DF2 against r²SCAN+rVV10": {"on_each_member's_sign": {"agree": 6, "disagree": 0}, "on_each_pair's_order": {"agree": 13, "disagree": 0, "too_close_to_tell": 2}, "mean_difference": 0.12, "mean_absolute_difference_as_percent_of_the_mean_size": 14.4, "mean_absolute_difference_in_changes_between_members_as_percent_of_their_mean_size": 4.2}, "RPBE-D3 against r²SCAN+rVV10": {"on_each_member's_sign": {"agree": 6, "disagree": 0}, "on_each_pair's_order": {"agree": 13, "disagree": 0, "too_close_to_tell": 2}, "mean_difference": 0.213, "mean_absolute_difference_as_percent_of_the_mean_size": 25.7, "mean_absolute_difference_in_changes_between_members_as_percent_of_their_mean_size": 11.4}, "HSE06-D3 against r²SCAN+rVV10": {"on_each_member's_sign": {"agree": 6, "disagree": 0}, "on_each_pair's_order": {"agree": 11, "disagree": 0, "too_close_to_tell": 4}, "mean_difference": 0.0983, "mean_absolute_difference_as_percent_of_the_mean_size": 11.8, "mean_absolute_difference_in_changes_between_members_as_percent_of_their_mean_size": 14.3}, "ωB97M-V against r²SCAN+rVV10": {"on_each_member's_sign": {"agree": 5, "disagree": 0}, "on_each_pair's_order": {"agree": 8, "disagree": 0, "too_close_to_tell": 2}, "mean_difference": 0.006, "mean_absolute_difference_as_percent_of_the_mean_size": 4.5, "mean_absolute_difference_in_changes_between_members_as_percent_of_their_mean_size": 9.4}}}]}